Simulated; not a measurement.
{"series": "Competing phases: a (hkl) superlattice of perovskite SrTiO₃ and CaTiO₃, with 2 and 2 planes of cations in turn, stress-free", "what_changes": "the layers' plane", "about": "These values are gathered from the members' own records, and the series may have further members that aren't given here. A pair of members is compared in the methods that have both. The methods disagree on it if two put it in opposite orders, each by more than any stated margin, and it's otherwise too close to tell if one is within that margin. Signs are counted likewise. A percentage is null where the mean size is within the margin. Agreement between methods doesn't show that they're right.", "quantities": [{"quantity": "its energy over the compounds into which it could split, in meV per formula unit", "methods_and_checks": ["DFT in VASP at 0 K, in small ordered cells, from structures that the learned potential PET-MAD proposed. Each functional has its own relaxations, but for HSE06, which is on the r²SCAN+rVV10 structures. For such cells it has no check against measurements."], "members": [{"member": "(001)", "r²SCAN+rVV10": 43.9, "PBEsol": 37.7, "LDA": 44.1, "HSE06": 39.2}, {"member": "(110)", "r²SCAN+rVV10": 64.0, "PBEsol": 55.7, "LDA": 61.1, "HSE06": 58.9}, {"member": "(111)", "r²SCAN+rVV10": 70.0, "PBEsol": 61.5, "LDA": 66.4, "HSE06": 69.8}], "agreement": {"margin": 1.5, "all methods": {"on_each_member's_sign": {"agree": 3, "disagree": 0}, "on_each_pair's_order": {"agree": 3, "disagree": 0}}, "PBEsol against r²SCAN+rVV10": {"on_each_member's_sign": {"agree": 3, "disagree": 0}, "on_each_pair's_order": {"agree": 3, "disagree": 0}, "mean_difference": -7.67, "mean_absolute_difference_as_percent_of_the_mean_size": 12.9, "mean_absolute_difference_in_changes_between_members_as_percent_of_their_mean_size": 8.8}, "LDA against r²SCAN+rVV10": {"on_each_member's_sign": {"agree": 3, "disagree": 0}, "on_each_pair's_order": {"agree": 3, "disagree": 0}, "mean_difference": -2.1, "mean_absolute_difference_as_percent_of_the_mean_size": 3.8, "mean_absolute_difference_in_changes_between_members_as_percent_of_their_mean_size": 14.6}, "HSE06 against r²SCAN+rVV10": {"on_each_member's_sign": {"agree": 3, "disagree": 0}, "on_each_pair's_order": {"agree": 3, "disagree": 0}, "mean_difference": -3.33, "mean_absolute_difference_as_percent_of_the_mean_size": 5.6, "mean_absolute_difference_in_changes_between_members_as_percent_of_their_mean_size": 18.8}}}]}